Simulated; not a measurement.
{"material": "P6/mmm LaZn₅(10-10) on P6₃mc CdS(10-10)", "family": "metals on semiconductors and insulators", "design": {"substrate": "CdS", "film": "LaZn5", "fit": 1}, "method": "One abrupt interface between two stoichiometric slabs in vacuum, at 0 K, with the film strained to the substrate. Indices are on the axes of each space group's standard setting. Each crystal was relaxed beforehand in r²SCAN+rVV10 in VASP. The learned potential PET-MAD ranked its faces and endings, and with D3 chose the arrangement, and but for magnetic metals and some other magnets set the film's thinning and inner displacements and each slab's far face, which DFT holds as they are. r²SCAN+rVV10 in our DFT code (PAW, 480 eV, dipole correction) relaxed up to 6 Å on each side of the interface, and the same atoms of each slab alone, for up to three pairs of endings. The values are those of the pair with the highest work of separation less the cost of its two cuts, which is the potential's less what the bare slabs gain in DFT. Band edges are those of the unstrained bulk crystals in HSE06, plus any spin–orbit shift from r²SCAN in VASP, lined up by the atoms' potentials in each slab's middle, and followed to the interface along any field there.", "check_against_measurements": {"summary": "The barriers were compared with published measurements on 249 pairs, whatever face was measured and with a pair's two barriers related by its measured gap, and were 0.45 eV off for electrons and 0.53 for holes (root mean square), with the largest misses on wide gaps. Their differences between two substrates under one metal beat predicting none, though for electrons only narrowly without the gaps of over 5 eV, but those between two metals on one substrate didn't: they were 0.44 eV off against 0.38, though 70% of those measured at 0.2 eV or more had the right sign. The works were compared with those of 62 pairs, mostly from liquid drops on ceramics or glass and then raised by 28% (the median by which the solid metals' calculated surface energies exceed their liquids' measured surface tensions), and were 0.76 J/m² too high on average, most of all on nitrides, SiC and diamond, and their differences were worse than predicting none (1.04 against 0.54 J/m²). The dipole is unchecked. Where two metals' barriers were calculated to differ by 0.65 eV or more, the measured difference was typically a third of that, so a ranking of metals is the calculation's, and may not hold in real contacts. The 25 electron barriers that were calculated at 0.6 eV or less, with 1.5 eV or more for holes, were 0.5 eV too low on average. About a fifth of the library was added after this comparison: most of its magnets, ordered alloys and semimetals, every crystal of over 24 atoms, and those with Pr, Nd or a noble gas. Eleven electron barriers with those metals, seven of them Cr's, were then 0.77 eV off, or 0.43 without Cr on BN, which was 2.2 eV too low. Three more were stopped unfinished.", "properties": {"electron barrier": {"bar": "missed, with an error in a change of substrate of 0.63 eV, against a bar of 0.40 and 1.31 for predicting no change", "least_change_taken_as_resolved": "0.65 eV"}, "hole barrier": {"bar": "missed, with an error in a change of substrate of 0.80 eV, against a bar of 0.40 and 1.71 for predicting no change", "least_change_taken_as_resolved": "0.8 eV"}}, "failed": {"a barrier's change between two metals on one substrate": "an error of 0.44 eV, against a bar of 0.40 and 0.38 for predicting no change", "work of separation": "an error in a change of 1.04 J/m², against a bar of 0.45 and 0.54 for predicting no change"}}, "known_limit": "Against measurements of liquid metals on crystals with a gap, this method's works of separation did worse than predicting no change. They are those of ideal, clean faces, and can be many times the measured ones, above all on diamond, SiC and nitrides.", "warnings": ["Nothing tests how far the two crystals would react in time, or whether this interface could be grown. Other faces, endings or oxygen contents can give very different values."], "caution": "Some of these results are doubtful; see the notes after them.", "substrate": {"formula": "CdS", "space_group": "P6_3mc", "lattice_lengths_A": [4.149, 4.149, 6.761], "face": "(10-10)", "cells_in_the_ending": 1, "outer_planes_before_relaxing": "CdS, CdS at 1.2 Å", "on_the_relaxed_bare_face": "each element's outermost atom lies at a depth of 0.0 Å for S and 0.8 Å for Cd", "hse06_gap_eV": 2.19, "r2scan_rvv10_gap_without_spin_orbit_coupling_eV": 1.59, "spin_orbit_coupling_included": true, "bare_ionisation_energy_eV": 6.74, "bare_electron_affinity_eV": 4.55}, "film": {"formula": "LaZn5", "space_group": "P6/mmm", "lattice_lengths_A": [5.41, 5.41, 4.183], "face": "(10-10)", "cells_in_the_ending": 1, "outer_planes_before_relaxing": "LaZn, Zn at 1.6 Å, Zn₂ at 2.3 Å", "on_the_relaxed_bare_face": "each element's outermost atom lies at a depth of 0.0 Å for La and 0.1 Å for Zn", "note": "The lattice lengths are the unstrained crystal's, and the bare levels the strained film's.", "bare_work_function_eV": 3.11}, "fit": "5 cells of LaZn₅(10-10) on 4 of CdS(10-10), with [1-213] along [0001], in 112.2 Å² and 186 atoms; the film is strained by +2.4% and −3.1% in the plane and +0.5% along its normal", "values": {"electron_barrier_eV": -0.02, "hole_barrier_eV": 2.21, "work_of_separation_J_per_m2": 1.35, "shortest_distance_across_A": 2.64, "interface_dipole_eV": -1.41}, "standard_errors": {"electron_barrier_eV": 0.2, "hole_barrier_eV": 0.2, "interface_dipole_eV": 0.2}, "definitions": {"electron_barrier_eV": "The substrate's conduction edge less the Fermi level.", "hole_barrier_eV": "The Fermi level less the substrate's valence edge.", "work_of_separation_J_per_m2": "The energy to part the interface into two relaxed slabs, with the film still strained.", "shortest_distance_across_A": "The shortest distance between an atom of the substrate and one of the film.", "interface_dipole_eV": "How far joining raises the film's levels against the substrate's, from where a common vacuum level puts them.", "standard_errors": "Rough allowances for tied endings, a field in a slab, charge in r²SCAN's bands or a semimetal's gap on the k-mesh. They aren't statistical, and leave out the method's own error."}, "search": ["the learned potential PET-MAD, with D3's dispersion, relaxed 30 placings of 3 pairs of endings, and has a work of separation of 1.46 J/m² for this one", "CdS ends, before relaxing and in one cell of its face, in CdS, CdS at 1.2 Å", "LaZn₅ ends, before relaxing and in one cell of its face, in LaZn, Zn at 1.6 Å, Zn₂ at 2.3 Å"], "other_endings": ["in the same DFT with LaZn₅ ending in Zn, LaZn at 1.6 Å, which ranks 0.08 J/m² behind: electron barrier 0.36 eV, hole barrier 1.83 eV, dipole −0.91 eV and work of separation 1.36 J/m², with a bare work function of 4.00 eV for LaZn₅ and Zn–S nearest across (its joined cell's furthest atom, of Zn, moved 2.65 Å; less sure, for a rearranged joined cell, a rearranged bare slab and the start of a reaction or of mixing)", "in the same DFT with LaZn₅ ending in Zn, Zn₂ at 0.8 Å, Zn at 1.6 Å, which ranks 0.35 J/m² behind: electron barrier 0.44 eV, hole barrier 1.75 eV, dipole −0.84 eV and work of separation 0.96 J/m², with a bare work function of 4.15 eV for LaZn₅ and Zn–S nearest across (its joined cell's furthest atom, of Cd, moved 1.09 Å)"], "bonding": "shortest distance across 2.64 Å (Zn–Cd, the film's atom first); contacts within 1.17 times their covalent radii and 0.7 Å of both atoms' shortest: Zn–Cd 5.3 per nm² at 2.64–3.02 Å, La–S 8.0 per nm² at 2.79–3.35 Å, La–Cd 5.3 per nm² at 3.17–3.41 Å", "structure": {"cell_A": [[0.0, 6.761, 0.0], [-16.597, 0.0, 0.0], [0.0, 0.0, 48.0]], "symbols": "Cd S Cd S Cd S Cd S Cd S Cd S Cd S Cd S Cd S Cd S Cd S Cd S Cd S Cd S Cd S Cd S Cd S Cd S Cd S Cd S Cd S Cd S Cd S Cd S Cd S Cd S Cd S Cd S Cd S Cd S Cd S Cd S Cd S Cd S Cd S Cd S Cd S Cd S Cd S Cd S Cd S Cd S Cd S Cd S Cd S Cd S Cd S Cd S Zn Zn Zn Zn La Zn Zn Zn Zn Zn La Zn Zn Zn Zn Zn La Zn Zn Zn Zn Zn La Zn Zn Zn Zn Zn La Zn Zn Zn Zn Zn La Zn Zn Zn Zn Zn La Zn Zn Zn Zn Zn La Zn Zn Zn Zn Zn La Zn Zn Zn Zn Zn La Zn Zn Zn Zn Zn La Zn Zn Zn Zn Zn La Zn Zn Zn Zn Zn La Zn Zn Zn Zn Zn La Zn Zn Zn Zn Zn La Zn", "substrate_atoms": 96, "positions_from_the_learned_potential_A": [[-10.37, 6.3, 7.82], [-10.37, 4.02, 7.06], [-12.45, 3.36, 8.31], [-12.45, 0.77, 8.45], [-8.3, 6.71, 10.87], [-8.3, 4.18, 10.77], [-10.37, 3.38, 12.0], [-10.37, 0.84, 12.0], [-10.37, 0.0, 14.39], [-10.37, 4.22, 14.39], [-12.45, 3.38, 15.59], [-12.45, 0.84, 15.59], [-8.3, 0.0, 17.99], [-8.3, 4.22, 17.99], [-10.37, 3.38, 19.18], [-10.37, 0.84, 19.18], [-10.37, 0.0, 21.58], [-10.37, 4.22, 21.58], [-12.45, 3.44, 22.85], [-12.47, 0.87, 22.79], [-8.26, 0.22, 25.09], [-8.34, 4.44, 25.05], [-10.47, 4.0, 26.41], [-10.37, 1.27, 26.01], [-6.22, 6.3, 7.82], [-6.22, 4.02, 7.06], [-8.3, 3.36, 8.31], [-8.3, 0.77, 8.45], [-4.15, 6.71, 10.87], [-4.15, 4.18, 10.77], [-6.22, 3.38, 12.0], [-6.22, 0.84, 12.0], [-6.22, 0.0, 14.39], [-6.22, 4.22, 14.39], [-8.3, 3.38, 15.59], [-8.3, 0.84, 15.59], [-4.15, 0.0, 17.99], [-4.15, 4.22, 17.99], [-6.22, 3.38, 19.18], [-6.22, 0.84, 19.18], [-6.22, 0.0, 21.58], [-6.22, 4.22, 21.58], [-8.3, 3.42, 22.72], [-8.29, 0.91, 22.7], [-4.08, 6.53, 25.05], [-4.1, 3.99, 25.36], [-6.5, 3.4, 26.42], [-6.06, 0.73, 26.32], [-2.07, 6.3, 7.82], [-2.07, 4.02, 7.06], [-4.15, 3.36, 8.31], [-4.15, 0.77, 8.45], [-16.6, 6.71, 10.87], [-16.6, 4.18, 10.77], [-2.07, 3.38, 12.0], [-2.07, 0.84, 12.0], [-2.07, 0.0, 14.39], [-2.07, 4.22, 14.39], [-4.15, 3.38, 15.59], [-4.15, 0.84, 15.59], [-0.0, 0.0, 17.99], [-0.0, 4.22, 17.99], [-2.07, 3.38, 19.18], [-2.07, 0.84, 19.18], [-2.07, 0.0, 21.58], [-2.07, 4.22, 21.58], [-4.13, 3.39, 22.82], [-4.13, 0.82, 22.79], [-16.44, 6.57, 24.98], [-0.3, 4.1, 25.04], [-1.92, 4.86, 27.03], [-1.94, 0.71, 26.38], [-14.52, 6.3, 7.82], [-14.52, 4.02, 7.06], [-16.6, 3.36, 8.31], [-16.6, 0.77, 8.45], [-12.45, 6.71, 10.87], [-12.45, 4.18, 10.77], [-14.52, 3.38, 12.0], [-14.52, 0.84, 12.0], [-14.52, 0.0, 14.39], [-14.52, 4.22, 14.39], [-16.6, 3.38, 15.59], [-16.6, 0.84, 15.59], [-12.45, 0.0, 17.99], [-12.45, 4.22, 17.99], [-14.52, 3.38, 19.18], [-14.52, 0.84, 19.18], [-14.52, 0.0, 21.58], [-14.52, 4.22, 21.58], [-0.0, 3.37, 22.66], [-16.58, 0.84, 22.75], [-12.42, 0.03, 25.13], [-12.81, 4.23, 25.34], [-15.16, 3.04, 26.54], [-14.52, 0.4, 26.64], [-6.75, 5.83, 40.94], [-7.6, 1.4, 40.17], [-5.89, 3.49, 40.17], [-5.09, 1.09, 40.05], [-3.42, 3.13, 37.97], [-6.74, 2.45, 37.96], [-5.08, 1.1, 36.37], [-5.91, 3.46, 35.65], [-7.57, 1.44, 35.66], [-3.42, 3.13, 34.9], [-5.04, 1.12, 33.32], [-5.07, 4.43, 33.38], [-6.76, 5.85, 31.77], [-7.59, 1.42, 30.99], [-5.91, 3.47, 31.13], [-5.1, 1.05, 30.26], [-6.79, 5.87, 28.6], [-6.76, 2.61, 28.9], [-10.07, 1.77, 40.94], [-10.92, 4.1, 40.17], [-9.21, 6.2, 40.17], [-8.41, 3.8, 40.05], [-6.74, 5.83, 37.97], [-10.06, 5.15, 37.96], [-8.4, 3.8, 36.37], [-9.23, 6.17, 35.65], [-10.89, 4.14, 35.66], [-6.74, 5.83, 34.9], [-8.4, 3.81, 33.36], [-8.39, 0.41, 33.34], [-10.05, 1.77, 31.82], [-10.91, 4.13, 31.08], [-9.23, 6.18, 31.0], [-8.42, 3.82, 30.34], [-10.05, 1.72, 28.72], [-10.09, 5.05, 28.82], [-0.11, 0.42, 40.94], [-0.97, 2.75, 40.17], [-15.85, 4.85, 40.17], [-15.05, 2.45, 40.05], [-13.38, 4.48, 37.97], [-0.1, 3.8, 37.96], [-15.04, 2.45, 36.37], [-15.87, 4.82, 35.65], [-0.93, 2.79, 35.66], [-13.38, 4.48, 34.9], [-15.04, 2.48, 33.32], [-15.03, 5.83, 33.3], [-0.1, 0.43, 31.8], [-0.87, 2.71, 30.93], [-15.9, 4.9, 30.95], [-14.93, 2.6, 30.22], [-0.07, 0.49, 28.63], [-16.5, 3.88, 28.71], [-13.39, 4.47, 40.94], [-14.24, 0.05, 40.17], [-12.53, 2.14, 40.17], [-11.73, 6.5, 40.05], [-10.06, 1.77, 37.97], [-13.38, 1.09, 37.96], [-11.72, 6.51, 36.37], [-12.55, 2.11, 35.65], [-14.21, 0.08, 35.66], [-10.06, 1.77, 34.9], [-11.75, 6.51, 33.32], [-11.72, 3.18, 33.36], [-13.41, 4.52, 31.62], [-14.24, 0.14, 30.94], [-12.53, 2.13, 31.13], [-11.74, 6.51, 30.27], [-13.23, 4.78, 28.38], [-13.23, 1.36, 28.79], [-3.43, 3.12, 40.94], [-4.28, 5.45, 40.17], [-2.57, 0.79, 40.17], [-1.77, 5.15, 40.05], [-0.1, 0.42, 37.97], [-3.42, 6.5, 37.96], [-1.76, 5.15, 36.37], [-2.59, 0.76, 35.65], [-4.25, 5.49, 35.66], [-0.1, 0.42, 34.9], [-1.77, 5.09, 33.24], [-1.81, 1.77, 33.26], [-3.39, 3.02, 31.35], [-4.26, 5.47, 31.23], [-2.54, 0.63, 30.84], [-1.87, 4.85, 30.05], [-3.76, 2.44, 27.96], [-3.7, 6.04, 28.86]], "relaxed_positions_A": [[-10.37, 6.3, 7.82], [-10.37, 4.02, 7.06], [-12.45, 3.36, 8.31], [-12.45, 0.77, 8.45], [-8.3, 6.71, 10.87], [-8.3, 4.18, 10.77], [-10.37, 3.38, 12.0], [-10.37, 0.84, 12.0], [-10.37, 0.0, 14.39], [-10.37, 4.22, 14.39], [-12.45, 3.38, 15.59], [-12.45, 0.84, 15.59], [-8.3, 0.0, 17.99], [-8.3, 4.22, 17.99], [-10.37, 3.38, 19.18], [-10.37, 0.84, 19.18], [-10.37, 0.0, 21.58], [-10.37, 4.22, 21.58], [-12.45, 3.43, 22.89], [-12.47, 0.87, 22.77], [-8.25, 0.21, 25.07], [-8.35, 4.43, 25.06], [-10.48, 4.03, 26.44], [-10.36, 1.26, 25.98], [-6.22, 6.3, 7.82], [-6.22, 4.02, 7.06], [-8.3, 3.36, 8.31], [-8.3, 0.77, 8.45], [-4.15, 6.71, 10.87], [-4.15, 4.18, 10.77], [-6.22, 3.38, 12.0], [-6.22, 0.84, 12.0], [-6.22, 0.0, 14.39], [-6.22, 4.22, 14.39], [-8.3, 3.38, 15.59], [-8.3, 0.84, 15.59], [-4.15, 0.0, 17.99], [-4.15, 4.22, 17.99], [-6.22, 3.38, 19.18], [-6.22, 0.84, 19.18], [-6.22, 0.0, 21.58], [-6.22, 4.22, 21.58], [-8.3, 3.43, 22.75], [-8.29, 0.92, 22.67], [-4.06, 6.52, 25.07], [-4.08, 3.99, 25.35], [-6.47, 3.42, 26.44], [-6.05, 0.74, 26.28], [-2.07, 6.3, 7.82], [-2.07, 4.02, 7.06], [-4.15, 3.36, 8.31], [-4.15, 0.77, 8.45], [-16.6, 6.71, 10.87], [-16.6, 4.18, 10.77], [-2.07, 3.38, 12.0], [-2.07, 0.84, 12.0], [-2.07, 0.0, 14.39], [-2.07, 4.22, 14.39], [-4.15, 3.38, 15.59], [-4.15, 0.84, 15.59], [0.0, 0.0, 17.99], [0.0, 4.22, 17.99], [-2.07, 3.38, 19.18], [-2.07, 0.84, 19.18], [-2.07, 0.0, 21.58], [-2.07, 4.22, 21.58], [-4.13, 3.38, 22.86], [-4.13, 0.81, 22.78], [-16.42, 6.59, 24.99], [-0.35, 4.15, 25.0], [-1.89, 4.87, 27.08], [-1.94, 0.72, 26.38], [-14.52, 6.3, 7.82], [-14.52, 4.02, 7.06], [-16.6, 3.36, 8.31], [-16.6, 0.77, 8.45], [-12.45, 6.71, 10.87], [-12.45, 4.18, 10.77], [-14.52, 3.38, 12.0], [-14.52, 0.84, 12.0], [-14.52, 0.0, 14.39], [-14.52, 4.22, 14.39], [-16.6, 3.38, 15.59], [-16.6, 0.84, 15.59], [-12.45, 0.0, 17.99], [-12.45, 4.22, 17.99], [-14.52, 3.38, 19.18], [-14.52, 0.84, 19.18], [-14.52, 0.0, 21.58], [-14.52, 4.22, 21.58], [-0.0, 3.37, 22.67], [-16.58, 0.85, 22.73], [-12.4, 0.02, 25.15], [-12.84, 4.24, 25.32], [-15.26, 3.07, 26.54], [-14.51, 0.43, 26.63], [-6.76, 5.83, 41.06], [-7.61, 1.4, 40.29], [-5.9, 3.49, 40.29], [-5.09, 1.09, 40.18], [-3.43, 3.12, 38.09], [-6.74, 2.45, 38.08], [-5.09, 1.1, 36.49], [-5.91, 3.46, 35.77], [-7.58, 1.44, 35.78], [-3.43, 3.13, 35.02], [-5.04, 1.11, 33.38], [-5.08, 4.42, 33.45], [-6.77, 5.84, 31.76], [-7.6, 1.43, 31.05], [-5.93, 3.45, 31.2], [-5.11, 1.08, 30.29], [-6.82, 5.92, 28.6], [-6.77, 2.6, 28.92], [-10.07, 1.77, 41.06], [-10.93, 4.1, 40.29], [-9.21, 6.2, 40.29], [-8.41, 3.8, 40.18], [-6.74, 5.83, 38.09], [-10.06, 5.15, 38.08], [-8.41, 3.8, 36.49], [-9.23, 6.17, 35.77], [-10.9, 4.14, 35.78], [-6.75, 5.83, 35.02], [-8.4, 3.8, 33.44], [-8.4, 0.42, 33.43], [-10.05, 1.79, 31.84], [-10.9, 4.15, 31.14], [-9.25, 6.19, 31.04], [-8.42, 3.84, 30.37], [-10.05, 1.72, 28.72], [-10.1, 5.05, 28.85], [-0.12, 0.42, 41.06], [-0.97, 2.75, 40.29], [-15.85, 4.85, 40.29], [-15.05, 2.45, 40.18], [-13.38, 4.48, 38.09], [-0.1, 3.8, 38.08], [-15.04, 2.45, 36.49], [-15.87, 4.81, 35.77], [-0.94, 2.79, 35.78], [-13.39, 4.48, 35.02], [-15.03, 2.5, 33.42], [-15.04, 5.84, 33.37], [-0.1, 0.43, 31.85], [-0.87, 2.71, 30.98], [-15.9, 4.89, 30.99], [-14.92, 2.57, 30.31], [-0.05, 0.5, 28.68], [-16.51, 3.85, 28.76], [-13.39, 4.47, 41.06], [-14.25, 0.05, 40.29], [-12.53, 2.14, 40.29], [-11.73, 6.5, 40.18], [-10.06, 1.77, 38.09], [-13.38, 1.09, 38.08], [-11.73, 6.51, 36.49], [-12.55, 2.11, 35.77], [-14.21, 0.08, 35.78], [-10.07, 1.77, 35.02], [-11.75, 6.52, 33.4], [-11.72, 3.19, 33.44], [-13.41, 4.53, 31.67], [-14.24, 0.14, 31.01], [-12.52, 2.15, 31.15], [-11.75, 6.5, 30.31], [-13.28, 4.74, 28.41], [-13.27, 1.3, 28.84], [-3.44, 3.12, 41.06], [-4.29, 5.45, 40.29], [-2.58, 0.79, 40.29], [-1.77, 5.15, 40.18], [-0.11, 0.42, 38.09], [-3.42, 6.5, 38.08], [-1.77, 5.15, 36.49], [-2.59, 0.76, 35.77], [-4.26, 5.49, 35.78], [-0.11, 0.42, 35.02], [-1.79, 5.07, 33.33], [-1.8, 1.76, 33.33], [-3.4, 3.0, 31.39], [-4.27, 5.45, 31.26], [-2.54, 0.63, 30.91], [-1.87, 4.88, 30.1], [-3.74, 2.47, 27.99], [-3.69, 6.09, 28.88]], "largest_force_eV_per_A": 0.027}, "notes_on_the_results": {"warnings": ["The Fermi level has reached r²SCAN's own conduction band, whose carriers hold it back, so the barriers are less sure. The edges are read just behind the relaxed atoms.", "A negative barrier's size isn't reliable, since the edges were corrected after the charge had settled, and the k-mesh misses the band's extremum. It means that there is little or no barrier, and that the other is about the gap.", "The joined cell has rearranged, moving an atom of Cd in CdS by 1.7 Å, and another search could end elsewhere."]}, "run_times": ["structure search with the learned potential PET-MAD and D3 (186 atoms): 417 s on 16 vCPUs (AMD EPYC).", "r²SCAN+rVV10 potentials and edges of a bulk crystal in our DFT code (4 atoms): 5 s on 16 vCPUs (Intel Xeon).", "HSE06 band edges of a bulk crystal in our DFT code (4 atoms): 23 s on 16 vCPUs (Intel Xeon).", "r²SCAN+rVV10 relaxation of a slab in our DFT code, 8 runs (90 to 186 atoms): 215 to 2,792 s each on 16 vCPUs (Intel Xeon).", "r²SCAN+rVV10 single point of a slab in our DFT code, 3 runs (186 atoms): 197 to 291 s each on 60 vCPUs (AMD EPYC, Intel Xeon).", "r²SCAN+rVV10 single point of a slab in our DFT code, 4 runs (90 to 96 atoms): 121 to 247 s each on 16 vCPUs (Intel Xeon)."]}